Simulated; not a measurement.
{"formula": "Y3AlVS7", "space_group": "P6_3", "property": "magnetic ordering temperature, exchange couplings and magnons", "method": {"name": "r²SCAN linear response, with a classical Monte Carlo", "program": "The DFT code and UppASD 6.0.2"}, "notes": ["These values belong to the calculated collinear order, which may well not be the real one, and another order would have others.", "The spins are turned slightly, with all the electrons free to relax, and the energy is mapped on E = −Σ J e·e over pairs of unit vectors, so a positive J favours parallel spins.", "The magnons are from linear spin-wave theory without anisotropy.", "The Curie–Weiss temperature is much rougher than an ordering temperature, and can have the wrong sign where couplings compete.", "A coupling's neighbours are the number of such pairs that an atom of its first site has, on average.", "With the same couplings, quantum spins S would have mean-field and Curie–Weiss temperatures (S + 1)/S times as large as these classical ones.", "The remaining notes are on the crystal's structure and ground state.", "r²SCAN can choose the wrong magnetic order, or give one to a crystal that really has none."], "caution": "Some of these results are doubtful; see the notes after them.", "structure": {"cell": {"a": 9.629, "c": 6.156}, "sites": [["Y", "6c", 0.1535, 0.3789, 0], ["Al", "2b", "1/3", "2/3", 0.4254], ["V", "2a", 0, 0, 0.3406], ["S", "2b", "1/3", "2/3", 0.788], ["S", "6c", 0.0919, 0.5712, 0.2707], ["S", "6c", 0.1029, 0.2365, 0.5932]], "relaxed_in": "r²SCAN", "starting_structure": "a guess, made by putting other elements into another crystal's structure, and relaxing or resizing it with learned potentials"}, "values": {"neel_temperature_K": null, "mean_field_temperature_K": 382, "curie_weiss_temperature_K": -297, "model_keeps_the_order": true, "magnon_bandwidth_meV": 77, "fastest_magnon_speed_km_per_s": 37, "slowest_magnon_speed_km_per_s": 0.79, "mean_spins_with_what_they_induce_μB": {"V": 2.83}, "chief_couplings": [{"pair": "V–V", "distance_Å": 3.08, "neighbours": 2, "spins": "opposed", "J_meV": -43.1}, {"pair": "V–V", "distance_Å": 6.16, "neighbours": 2, "spins": "parallel", "J_meV": 5.5}, {"pair": "V–V", "distance_Å": 9.23, "neighbours": 2, "spins": "opposed", "J_meV": -0.9}]}, "ground_state": {"method": "r²SCAN", "program": "dft", "energy_above_hull_meV_per_atom": 0, "magnetic_order": "antiferromagnetic"}, "notes_on_the_results": {"notes": ["In this calculation it is an insulator.", "All of one atom's couplings add up to: V +98.7 meV. In such a sum each counts as positive where it favours this order. The model fades them out between 7 and 14 Å, and each sum is of the faded ones, though the chief couplings are given whole. In the model, parallel spins lie 88 meV per spin above this order, with the structure held.", "In the model this order is stable against every small turn, so no spiral, canting or other order lies lower.", "In a classical Monte Carlo (UppASD) it orders at 14 K, against 382 K in mean field. Its couplings of over a twentieth of the strongest join the spins only into chains. The Monte Carlo's figure then rests on what little holds the order together, and on the shape of the sample that was simulated, so it isn't given as a value. Whether and where the real crystal orders would also depend on quantum fluctuations and on the anisotropy, which is left out.", "The response is on a k-mesh of 45 points, with a smearing of 0.05 eV.", "The remaining notes are on the crystal's structure and ground state.", "Without a U, the gap in r²SCAN of a compound with moments on an open d shell can be several times too narrow."]}, "run_times": {"this_property": ["r²SCAN single point (24 atoms, 45 k-points, spin-polarised, light settings): 13 s on 16 vCPUs (AMD EPYC).", "r²SCAN single point with exchange couplings (24 atoms, 45 k-points, spin-polarised): 5.4 min on 16 vCPUs (Intel Xeon).", "UppASD, classical Heisenberg Monte Carlo temperature scan with the model's ground state and spin waves (2 spins and 50 couplings per cell, supercells of some thousands of spins): 2.5 min on 2 vCPUs (AMD EPYC).", "Together these used 95 vCPU-minutes."]}}